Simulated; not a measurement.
{"formula": "K4VS4", "space_group": "P4_2/nmc", "property": "effective masses", "method": {"name": "r²SCAN+rVV10 without spin–orbit coupling or phonons, as the bare bands' conductivity masses, averaged over each edge's carriers at 300 K", "program": "The DFT code and BoltzTraP2 26.3.1"}, "notes": ["A carrier's mass is the harmonic mean over directions.", "The distance to the next band is the least at one k-point, among the states within 0.1 eV of the edge.", "A density-of-states mass is that of one band with both spins which would hold as many carriers.", "The moments are held in their order, which a real crystal may have lost at 300 K. Another order, even of nearly the same energy, can halve or double a heavy mass.", "The remaining notes are on the crystal's structure and ground state.", "Without a U, the gap in r²SCAN+rVV10 of a compound with moments on an open d shell can be several times too narrow.", "r²SCAN+rVV10 can choose the wrong magnetic order, or give one to a crystal that really has none."], "caution": "Some of these results are doubtful; see the notes after them.", "values": {"electron_mass_mₑ": 6.6, "electron_masses_by_direction_mₑ": {"in the ab plane": 6.3, "along c": 7.2}, "electron_density_of_states_mass_mₑ": 4.3, "effective_density_of_conduction_states_at_300_K_per_cm3": 2.3e+20, "conduction_bottom_at": "Γ", "distance_to_the_next_conduction_band_of_its_spin_eV": 0.0, "distance_to_the_conduction_bottom_of_the_other_spin_eV": 0.77, "hole_mass_mₑ": 11, "hole_masses_by_direction_mₑ": {"in the ab plane": 12, "along c": 11}, "hole_density_of_states_mass_mₑ": 8.9, "effective_density_of_valence_states_at_300_K_per_cm3": 6.7e+20, "valence_top_at": "A", "distance_to_the_next_valence_band_of_its_spin_eV": 0.0, "distance_to_the_valence_top_of_the_other_spin_eV": 1.54}, "structure": {"origin_choice": 2, "cell": {"a": 8.761, "c": 6.693}, "sites": [["K", "8g", 0.25, 0.0268, 0.598], ["V", "2a", 0.75, 0.25, 0.75], ["S", "8g", 0.25, 0.5374, 0.0687]], "relaxed_in": "r²SCAN+rVV10", "starting_structure": "a guess, made by putting other elements into another crystal's structure, and relaxing or resizing it with learned potentials"}, "ground_state": {"method": "r²SCAN+rVV10", "program": "dft", "energy_above_hull_meV_per_atom": 0, "magnetic_order": "ferromagnetic", "kind_of_order_is_decided_in_this_method": false}, "notes_on_the_results": {"notes": ["Two bands of one spin meet at the valence top, to within 5 meV.", "The gap of these bands, 0.40 eV, is well under HSE06's, 2.03, but HSE06 can overstate the gaps of such compounds, so either may be the nearer.", "The real crystal may be a metal, without these band edges.", "The remaining notes are on the crystal's structure and ground state.", "The magnetic order is undecided, since the lowest states are too close to rank with confidence."], "on_the_method": {"known_error": "We have no test on magnets or on bands as narrow as its electrons' and holes', whose masses depend strongly on the functional, and whose real carriers often hop as small polarons."}}, "run_times": {"this_property": ["r²SCAN+rVV10 single point with band energies, 6 runs (18 atoms, 96 k-points, spin-polarised): from 8 s (bands at 18 k-points) to 2.0 min (bands at 320 k-points) on 16 vCPUs, summing to 3.9 min.", "BoltzTraP2, band interpolation and Boltzmann transport (18 atoms, 4 bands, 202 irreducible k-points): 8 s on 4 vCPUs (AMD EPYC).", "Together these used 63 vCPU-minutes."]}}